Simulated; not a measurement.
{"property": "cleavage with guests", "host": "Al", "host_structure": "fcc", "plane": "(1 1 1)", "guest": "S on Al sites", "coverage": "3.63 per nm², which is 1 in 4 of the plane's own cells", "series": ["The cleavage of fcc Al on (1 1 1), with guests on Al sites, 1 in 4 cells", "The cleavage of fcc Al on (1 1 1), with S on Al sites"], "definition": "The guests lie in an ordered sheet at the cut. The work of separation is the energy to part the crystal at a cut, per unit area, and so is the sum of the two new faces' energies. The rigid one moves the two sides apart with no atom relaxed, and the traction is its slope with the opening. The relaxed work's change for each guest is the guest's energy on the new face less that in the crystal, which is the segregation energy in Rice and Wang's theory of embrittlement. A negative one weakens the crystal. The number of guests is fixed, as in a fast fracture, and every cell is neutral. The relaxed work takes them from their lowest form in the crystal to their lowest on a face, and the rigid one parts the crystal as it has relaxed around them. The rigid values are those of one cut. The cut one layer further along, or one that leaves the guests on the other half, can be weaker. Other defects of the same atoms in the crystal, such as an interstitial guest beside a vacancy, weren't searched, and may be lower. The z axis is the plane's normal, so a slab's upper face is (1 1 1).", "method": "r²SCAN in VASP 6.6.1 (a patched build), on 28 sites that are 16.1 Å thick, in a cell of 5.64 × 5.64 Å at 60°, with about 12.5 Å of vacuum once they're apart. The learned potential PET-MAD ranked the plane's cuts, of which r²SCAN's lowest was taken, and searched the clean faces for a reconstruction in this cell. It then relaxed the guest from the faces' outermost Al sites, and from each sort of Al site in the crystal, in 22 relaxations. r²SCAN relaxed the lowest forms, and every value and structure here is DFT's. In the crystal the plane's lattice was held, and the cell's lean and height relaxed on the coarser mesh, so the traction at no opening isn't quite zero. The search held that lean, so it may have missed a lower form that needs a slide. The guest was given no moment of its own in its relaxations. Proposed forms in which a layer peels off, or a whole dense plane of a clean face slides onto other sites, were left out, since in a metastable crystal they begin another phase. The slab's middle, with 4 of its atoms, was held as in the crystal. The rest was relaxed on 48 k-points, and the energy is on 121 k-points, with Methfessel–Paxton smearing of 0.4 eV and, where its faces differ, a dipole correction. A relaxation had that only if the slab has a gap and its two vacuum levels differ by over 1 eV. The closed cell has the same points in the plane, and its cut was opened by lengthening its third vector, with fewer points along that as it opens, which can move the curve's tail by up to 3% of the work. All values are from plane waves to 600 eV and the PAW datasets Al and S_h. Stresses were corrected for the basis's Pulay stress. The clean cells were run without spin. PBEsol, RPBE and r²SCAN+rVV10 repeated the key energies, and the traction at r²SCAN's peak, as single points on its structures, strained to their own lattices, but for r²SCAN+rVV10, which is on r²SCAN's. The other functionals had the starting moments of r²SCAN's magnetic states, and tried no others. Bader's charges are from critic2. Neighbours are listed out to 3.44 Å, or to 1.22 times the nearest one's distance if that is more, and gaps are those on the k-mesh. There is no spin–orbit coupling, zero-point motion or temperature.", "known_errors": "On the cases calculated so far, the main method missed its check against published measurements, most of them taken from abstracts or at second hand: against solutes' measured enthalpies of segregation to elements' surfaces, the sign was right in 63 of 69. The size was off by 85% (0.33 eV) at the median of 30, and typically 1.7 times the measured one, and the order was right in 87% of the pairs whose measurements differ by over 30%. In a few tests, a finer k-mesh, a thicker slab or single points in a second code, our DFT code, moved a guest's change in the relaxed work by about 0.01 eV, or under 1% of its cell's work. A harder search of 9 random cases moved none by over 0.01 eV. Those forms are included, but a face, or a guest on a site, may have a lower one too. The changes in the rigid work and the traction depend far more on the guest's form, and on how it lies to the cut: with N in AlN, two equally low forms give the first as 0.0 and −1.0 eV. ", "change_in_the_relaxed_work_eV_per_guest": {"r2SCAN": -1.64, "PBEsol": -1.23, "RPBE": -1.36, "r2SCAN+rVV10": -1.61}, "agreement_on_that_change": "The methods agree on the sign. They span 0.41 eV, or 28% of their mean size.", "change_in_the_relaxed_work_percent": {"r2SCAN": -50.4, "PBEsol": -36.0, "RPBE": -50.3, "r2SCAN+rVV10": -42.5}, "change_in_the_rigid_work_eV_per_guest": {"r2SCAN": -1.13, "PBEsol": -0.91, "RPBE": -0.94, "r2SCAN+rVV10": -1.13}, "change_in_the_peak_traction_percent": {"r2SCAN": -37.7, "PBEsol": -21.7, "RPBE": -27.8, "r2SCAN+rVV10": -35.8}, "agreement_on_the_traction's_change": "The methods agree on the sign. They span 16 percentage points, or 52% of their mean size.", "relaxed_work_of_separation_J_per_m2": {"with_guests": {"r2SCAN": 0.938, "PBEsol": 1.251, "RPBE": 0.753, "r2SCAN+rVV10": 1.266}, "clean": {"r2SCAN": 1.89, "PBEsol": 1.954, "RPBE": 1.514, "r2SCAN+rVV10": 2.2}}, "peak_traction_GPa": {"with_guests": {"r2SCAN": 8.48, "PBEsol": 9.51, "RPBE": 7.81, "r2SCAN+rVV10": 8.99}, "clean": {"r2SCAN": 13.6, "PBEsol": 12.1, "RPBE": 10.8, "r2SCAN+rVV10": 14.0}}, "cut": {"bonds_broken_in_the_cell": "12 Al–Al of 2.82 Å", "outermost_atoms": "4 Al on both faces", "gap_between_its_atomic_planes_ang": 2.3}, "perfect_crystal_r2SCAN": {"space_group": "Fm-3m (225)", "conventional_cell_to_which_the_indices_refer": {"a_ang": 3.988}, "atoms": [{"element": "Al", "neighbours_ang": "12 Al at 2.820", "bader_charge_e": 0.0}]}, "guest_in_the_crystal_r2SCAN": {"distance_from_the_cut's_middle_ang": 1.25, "neighbours_ang": "1 Al at 2.293, 1 Al at 2.429, 1 Al at 2.442, 1 Al at 2.523, 1 Al at 2.536, 1 Al at 3.347", "bader_charge_e": -1.83, "expansion_along_the_normal_on_the_coarser_mesh_ang": 0.39, "that_on_the_finer_mesh_estimated_from_its_remaining_stress_ang": 0.44, "slide_of_the_two_halves_past_each_other_ang": 1.03, "starts_on_the_coarser_mesh": [{"start": "one of the search's", "energy_eV": 0.67, "distance_from_the_cut's_middle_ang": 1.16, "neighbours_ang": "6 Al at 2.820, 6 Al at 2.831"}, {"start": "one of the search's", "ended": "as the one given"}], "structure": {"cell_ang": [[5.64, 0.0, 0.0], [2.82, 4.884, 0.0], [-3.715, -1.108, 16.509]], "atoms_ang": ["Al 0.983 1.041 1.258", "Al 2.374 1.831 3.588", "Al 3.780 2.643 5.905", "Al 5.196 3.457 8.199", "Al 6.600 4.284 10.512", "Al 8.023 5.104 12.776", "Al 2.350 3.463 1.270", "Al 3.788 4.272 3.602", "Al 5.191 5.084 5.895", "Al 6.609 5.890 8.211", "Al 8.001 6.725 10.490", "Al 9.431 7.519 12.810", "Al 10.683 9.171 15.316", "Al 3.798 1.031 1.336", "Al 5.212 1.823 3.623", "Al 6.605 2.644 5.913", "Al 8.016 3.452 8.218", "Al 9.427 4.272 10.525", "Al 10.852 5.068 12.845", "Al 11.793 6.259 15.265", "Al 5.184 3.458 1.304", "Al 6.619 4.274 3.601", "Al 8.005 5.083 5.903", "Al 9.428 5.895 8.208", "Al 10.834 6.716 10.511", "Al 12.257 7.556 12.853", "Al 13.251 8.669 15.366", "S 9.546 7.180 15.307"]}}, "guest_on_a_face_r2SCAN": {"face": "upper", "height_over_the_host's_outermost_atom_ang": 0.87, "neighbours_ang": "1 Al at 2.297, 1 Al at 2.380, 1 Al at 2.431", "bader_charge_e": -1.59, "work_function_eV": {"upper_face": 4.51, "lower_face": 4.06}, "starts_on_the_coarser_mesh": [{"start": "one of the search's", "ended": "as the one given"}], "structure": {"cell_ang": [[5.64, 0.0, 0.0], [2.82, 4.884, 0.0], [0.0, 0.0, 26.3]], "atoms_ang": ["Al 1.427 0.810 6.208", "Al 2.836 1.626 8.531", "Al 4.237 2.445 10.841", "Al 5.640 3.256 13.158", "Al 7.039 4.083 15.486", "Al 8.498 4.882 17.784", "Al 2.838 3.255 6.204", "Al 4.246 4.066 8.525", "Al 5.647 4.887 10.838", "Al 7.050 5.699 13.158", "Al 8.450 6.532 15.472", "Al 9.875 7.320 17.708", "Al 11.664 8.890 20.305", "Al 4.248 0.812 6.200", "Al 5.656 1.628 8.526", "Al 7.055 2.446 10.837", "Al 8.460 3.256 13.158", "Al 9.858 4.078 15.475", "Al 11.294 4.879 17.797", "Al 12.301 5.866 20.125", "Al 5.658 3.254 6.199", "Al 7.064 4.065 8.524", "Al 8.467 4.886 10.835", "Al 9.870 5.699 13.158", "Al 11.288 6.514 15.452", "Al 12.696 7.307 17.811", "Al 14.234 8.041 20.081", "S 10.494 7.113 21.171"]}}, "clean_slab_r2SCAN": {"work_function_eV": 4.08, "largest_move_from_the_crystal's_sites_ang": 0.04}, "rigid_opening_with_guests_r2SCAN": {"columns": ["opening_ang", "energy_J_per_m2", "traction_GPa"], "rows": ["0 | 0.0 | -0.35", "0.25 | 0.105 | 7.16", "0.45 | 0.266 | 8.48", "0.65 | 0.432 | 8.01", "0.9 | 0.616 | 6.74", "1.4 | 0.879 | 4.04", "2.2 | 1.096 | 1.73", "apart | 1.234 | –"]}, "rigid_opening_clean_r2SCAN": {"columns": ["opening_ang", "energy_J_per_m2", "traction_GPa"], "rows": ["0 | 0.0 | 0.33", "0.25 | 0.172 | 11.3", "0.45 | 0.427 | 13.6", "0.65 | 0.695 | 12.9", "0.9 | 0.986 | 10.3", "1.4 | 1.387 | 5.84", "2.2 | 1.692 | 2.41", "apart | 1.893 | –"]}, "run_times": ["r²SCAN relaxation of the crystal, in VASP (1 atoms): 97 s on 16 vCPUs (AMD EPYC).", "a search of cuts and their faces on the learned potential PET-MAD (7 atoms): 77 s on 16 vCPUs (AMD EPYC).", "r²SCAN relaxation of a slab, in VASP (7 atoms): 46 s on 16 vCPUs (AMD EPYC).", "r²SCAN relaxation of a slab, from a shake, in VASP (7 atoms): 198 s on 16 vCPUs (AMD EPYC).", "a search of faces in a wider cell on the learned potential PET-MAD (28 atoms): 206 s on 16 vCPUs (AMD EPYC).", "r²SCAN relaxation of a slab, in VASP, 2 runs (28 atoms): 111 to 1,011 s each on 32 vCPUs (AMD EPYC, Intel Xeon).", "r²SCAN relaxation of a slab, from a shake, in VASP (28 atoms): 769 s on 32 vCPUs (AMD EPYC).", "a search of a guest's sites on the learned potential PET-MAD (28 atoms): 117 s on 16 vCPUs (AMD EPYC).", "r²SCAN single point of the closed cell, in VASP, 3 runs (28 atoms): 97 to 1,222 s each on 32 vCPUs (AMD EPYC, Intel Xeon).", "r²SCAN single point of a slab, in VASP, 4 runs (28 atoms): 180 to 993 s each on 32 vCPUs (AMD EPYC).", "r²SCAN single point of a partly opened cut, in VASP, 12 runs (28 atoms): 197 to 3,096 s each on 32 vCPUs (AMD EPYC, Intel Xeon).", "PBEsol relaxation of the crystal, in VASP (1 atoms): 20 s on 16 vCPUs (AMD EPYC).", "PBEsol single point of the closed cell, in VASP, 2 runs (28 atoms): 165 to 562 s each on 32 vCPUs (AMD EPYC).", "PBEsol single point of a slab, in VASP, 4 runs (28 atoms): 73 to 348 s each on 32 vCPUs (AMD EPYC, Intel Xeon).", "PBEsol single point of a partly opened cut, in VASP, 2 runs (28 atoms): 100 to 339 s each on 32 vCPUs (AMD EPYC, Intel Xeon).", "RPBE relaxation of the crystal, in VASP (1 atoms): 23 s on 16 vCPUs (AMD EPYC).", "RPBE single point of the closed cell, in VASP, 2 runs (28 atoms): 101 to 453 s each on 32 vCPUs (AMD EPYC).", "RPBE single point of a slab, in VASP, 4 runs (28 atoms): 60 to 415 s each on 32 vCPUs (AMD EPYC, Intel Xeon).", "RPBE single point of a partly opened cut, in VASP, 2 runs (28 atoms): 137 to 589 s each on 32 vCPUs (AMD EPYC).", "r²SCAN+rVV10 single point of the closed cell, in VASP, 2 runs (28 atoms): 144 to 1,795 s each on 32 vCPUs (AMD EPYC, Intel Xeon).", "r²SCAN+rVV10 single point of a slab, in VASP, 4 runs (28 atoms): 183 to 779 s each on 32 vCPUs (AMD EPYC, Intel Xeon).", "r²SCAN+rVV10 single point of a partly opened cut, in VASP, 2 runs (28 atoms): 382 to 1,304 s each on 32 vCPUs (AMD EPYC).", "r²SCAN relaxation of the crystal with its guest, in VASP, 2 runs (28 atoms): 167 to 1,060 s each on 32 vCPUs (AMD EPYC, Intel Xeon)."]}